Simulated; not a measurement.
{"series": "Single impacts of Ar at 50 eV on amorphous SiO₂ with 1.4 free OH per nm², along the normal", "what_changes": "the aim", "about": "These values are gathered from the members' own records, and the series may have further members that aren't given here. A pair of members is compared in the methods that have both. The methods disagree on it if two put it in opposite orders, each by more than any stated margin, and it's otherwise too close to tell if one is within that margin. Signs are counted likewise. A percentage is null where the mean size is within the margin. Agreement between methods doesn't show that they're right.", "quantities": [{"quantity": "the share of its energy that the projectile takes away, in %", "methods_and_checks": ["Each value is from one trajectory of a neutral atom into a slab at rest, by Born–Oppenheimer dynamics in VASP in the functional that is named. It hasn't been checked against measurements. The periodic cells are small, which can change what leaves and the damage. Such cells were tested against much larger ones with Ar, on a learned potential. Where either cell lost an atom off its top, both lost as many in about 70%. The counts of broken bonds differed by 28% of their mean. Bonds are judged by distance."], "members": [{"member": "a point 0.1 Å from the highest Si atom", "note": "In r²SCAN: The Ar is reflected, and keeps 3.46 eV (6.9% of its energy). Nothing else leaves within 370 fs. Once relaxed, atoms of the slab that have moved by over 1 Å: 2 Si, 7 O and 3 H (the deepest began 3.4 Å beneath the host's top), of which 1 took a like atom's place. The furthest move is 5.16 Å. Bonds between its remaining atoms that are broken: 3 Si–O and 1 O–H. New ones: 3 Si–O and 1 O–H (0.97 to 1.83 Å). Its own record lists a doubt.", "r²SCAN": 6.9}, {"member": "a point 0.1 Å from the middle of the widest gap between the top atoms", "note": "In r²SCAN: The Ar goes right through the slab, and keeps 1.06 eV (2.1% of its energy). Knocked out through the back: O. The impact reaches the slab's back, so the slab wasn't relaxed. Its own record lists a doubt."}, {"member": "point 1 of an evenly scattered sequence", "note": "In r²SCAN: The Ar is reflected, and keeps 1.81 eV (3.6% of its energy). Knocked out through the back: O. The impact reaches the slab's back, so the slab wasn't relaxed. Its own record lists a doubt.", "r²SCAN": 3.6}, {"member": "point 2 of an evenly scattered sequence", "note": "In r²SCAN: The Ar goes right through the slab, and keeps 1.54 eV (3.1% of its energy). Knocked out through the back: O. The impact reaches the slab's back, so the slab wasn't relaxed. Its own record lists a doubt."}]}, {"quantity": "the projectile's greatest depth beneath the host's highest atom, in Å", "methods_and_checks": ["Each value is from one trajectory of a neutral atom into a slab at rest, by Born–Oppenheimer dynamics in VASP in the functional that is named. It hasn't been checked against measurements."], "members": [{"member": "a point 0.1 Å from the highest Si atom", "note": "Its own record lists a doubt.", "r²SCAN": -0.09}, {"member": "a point 0.1 Å from the middle of the widest gap between the top atoms", "note": "It goes right through the slab. Its own record lists a doubt."}, {"member": "point 1 of an evenly scattered sequence", "note": "Its own record lists a doubt.", "r²SCAN": 4.6}, {"member": "point 2 of an evenly scattered sequence", "note": "It goes right through the slab. Its own record lists a doubt."}]}, {"quantity": "the greatest kinetic energy of any of the slab's atoms, in eV", "methods_and_checks": ["Each value is from one trajectory of a neutral atom into a slab at rest, by Born–Oppenheimer dynamics in VASP in the functional that is named. It hasn't been checked against measurements."], "members": [{"member": "a point 0.1 Å from the highest Si atom", "note": "Its own record lists a doubt.", "r²SCAN": 13.67}, {"member": "a point 0.1 Å from the middle of the widest gap between the top atoms", "note": "Its own record lists a doubt.", "r²SCAN": 16.12}, {"member": "point 1 of an evenly scattered sequence", "note": "Its own record lists a doubt.", "r²SCAN": 23.75}, {"member": "point 2 of an evenly scattered sequence", "note": "Its own record lists a doubt.", "r²SCAN": 11.92}]}, {"quantity": "the potential energy at the step with the greatest force on the projectile, in eV", "methods_and_checks": ["Single points in VASP on structures from one r²SCAN trajectory for each member, counted from the slab at rest and the projectile far away. All the methods share those structures, and what an impact leaves is partly chance, so their agreement doesn't make a jump between members a trend. No such energy has been checked against a measurement."], "members": [{"member": "a point 0.1 Å from the highest Si atom", "note": "Its own record lists a doubt.", "r²SCAN": 24.08, "r²SCAN+rVV10": 23.96, "PBEsol": 23.24, "RPBE": 24.65}, {"member": "a point 0.1 Å from the middle of the widest gap between the top atoms", "note": "Its own record lists a doubt.", "r²SCAN": 14.03, "r²SCAN+rVV10": 13.84, "PBEsol": 13.22, "RPBE": 14.52}, {"member": "point 1 of an evenly scattered sequence", "note": "Its own record lists a doubt.", "r²SCAN": 16.64, "r²SCAN+rVV10": 16.52, "PBEsol": 15.68, "RPBE": 16.87}, {"member": "point 2 of an evenly scattered sequence", "note": "Its own record lists a doubt.", "r²SCAN": 24.21, "r²SCAN+rVV10": 24.0, "PBEsol": 23.03, "RPBE": 24.85}], "agreement": {"margin": 0.2, "all methods": {"on_each_member's_sign": {"agree": 4, "disagree": 0}, "on_each_pair's_order": {"agree": 5, "disagree": 0, "too_close_to_tell": 1}}, "r²SCAN+rVV10 against r²SCAN": {"on_each_member's_sign": {"agree": 4, "disagree": 0}, "on_each_pair's_order": {"agree": 5, "disagree": 0, "too_close_to_tell": 1}, "mean_difference": -0.16, "mean_absolute_difference_as_percent_of_the_mean_size": 0.8, "mean_absolute_difference_in_changes_between_members_as_percent_of_their_mean_size": 0.9}, "PBEsol against r²SCAN": {"on_each_member's_sign": {"agree": 4, "disagree": 0}, "on_each_pair's_order": {"agree": 5, "disagree": 0, "too_close_to_tell": 1}, "mean_difference": -0.947, "mean_absolute_difference_as_percent_of_the_mean_size": 4.8, "mean_absolute_difference_in_changes_between_members_as_percent_of_their_mean_size": 3.2}, "RPBE against r²SCAN": {"on_each_member's_sign": {"agree": 4, "disagree": 0}, "on_each_pair's_order": {"agree": 5, "disagree": 0, "too_close_to_tell": 1}, "mean_difference": 0.483, "mean_absolute_difference_as_percent_of_the_mean_size": 2.4, "mean_absolute_difference_in_changes_between_members_as_percent_of_their_mean_size": 3.4}}}]}